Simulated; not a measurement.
{"material": "amorphous As₄₉Ga₉Se₃₁.₉Te₁₀.₁", "family": "chalcogenide glasses", "design": {"Ge": 0, "As": 49, "Sb": 0, "Si": 0, "Ga": 9, "chalcogens": {"Se": 76, "Te": 24}}, "nominal_atomic_percent": {"As": 49, "Ga": 9, "Se": 31.92, "Te": 10.08}, "method": "One small cell of this glass, which a learned potential quenched from the melt. r²SCAN-D3 in the DFT code relaxed the atoms without spin, in a cell whose volume the potential had set, and HSE06 was run on the result. A gap lies between a cell's highest filled and lowest empty levels at Γ. The gap without tail states leaves about four orbitals per hundred atoms out of each band. The formation energy is from the elements' crystals, with no correction. The quench is many orders of magnitude faster than any real melt's, and the glass has no hydrogen or pores, so a deposited film may be denser or lighter. This composition may crystallise or unmix when it is really melted. In tests r²SCAN-D3 lowered the potential's resting cells by 20 to 75 meV/atom, so the potential's structures are approximate.", "check_against_measurements": "None of these values has been checked against measurements.", "atoms_in_the_cell": {"As": 39, "Ga": 7, "Se": 26, "Te": 8}, "shows_crystalline_order": false, "formation_energy_ev_per_atom": -0.063, "r2scan_gap_ev": 0.329, "r2scan_gap_without_tail_states_ev": 1.236, "hse06_gap_ev": 0.461, "hse06_gap_without_tail_states_ev": 1.631, "relaxation": {"converged": true, "steps": 17, "energy_change_ev": -1.797, "largest_force_left_ev_per_angstrom": 0.044}, "structure_from_the_learned_potential": {"cubic_cell_side_angstrom": 13.231, "positions_angstrom": {"As": [[7.465, 4.7, 11.534], [11.949, 9.035, 5.723], [1.887, 0.221, 1.02], [4.323, 11.696, 7.39], [11.119, 7.364, 4.099], [4.103, 12.236, 0.877], [8.707, 7.84, 4.53], [10.17, 2.478, 5.366], [11.086, 4.678, 10.458], [3.55, 6.767, 0.247], [3.263, 9.207, 0.639], [7.752, 3.226, 9.499], [12.169, 0.665, 12.879], [7.123, 1.12, 13.159], [2.408, 1.992, 9.32], [8.647, 2.493, 1.286], [0.902, 7.836, 5.81], [3.145, 6.344, 4.129], [9.984, 11.712, 1.075], [10.12, 6.661, 11.616], [7.714, 6.738, 8.711], [2.401, 8.706, 4.025], [1.09, 7.555, 11.39], [11.071, 8.709, 2.045], [2.172, 9.767, 11.697], [5.758, 0.546, 1.918], [6.399, 9.915, 1.508], [8.502, 8.462, 2.127], [1.131, 8.924, 1.88], [8.226, 6.098, 1.387], [1.124, 6.711, 0.732], [11.87, 3.851, 0.545], [3.71, 2.401, 7.161], [9.913, 3.262, 12.355], [5.724, 3.095, 12.377], [10.52, 0.869, 1.564], [10.65, 6.051, 0.725], [7.19, 11.862, 2.831], [4.829, 6.536, 2.349]], "Ga": [[2.733, 3.139, 2.068], [11.17, 12.303, 6.943], [0.197, 3.608, 7.16], [0.891, 11.171, 7.678], [8.002, 10.26, 7.885], [11.15, 9.231, 9.259], [5.566, 10.992, 11.011]], "Se": [[2.318, 1.06, 3.198], [10.214, 1.232, 7.427], [2.271, 2.294, 13.108], [0.024, 12.176, 5.729], [0.129, 1.757, 8.679], [9.414, 10.904, 6.07], [4.322, 12.869, 11.855], [5.742, 10.931, 4.367], [12.111, 11.447, 9.107], [8.95, 9.657, 9.964], [4.118, 9.145, 10.461], [11.951, 11.513, 12.899], [12.008, 8.307, 11.448], [0.841, 5.557, 8.466], [5.564, 2.365, 10.059], [6.211, 6.545, 10.62], [13.076, 4.384, 11.755], [7.154, 4.639, 7.642], [2.021, 3.171, 5.681], [2.614, 12.271, 8.954], [11.379, 4.406, 6.157], [11.294, 7.6, 7.558], [7.307, 10.315, 12.57], [11.042, 10.896, 3.069], [1.909, 8.984, 7.609], [4.127, 0.35, 5.921]], "Te": [[6.531, 12.323, 8.829], [2.898, 4.674, 9.573], [6.33, 8.359, 7.186], [11.95, 1.397, 3.708], [8.252, 5.346, 3.901], [5.216, 3.934, 2.339], [10.293, 1.023, 11.105], [1.07, 4.998, 3.035]]}}, "structure_relaxed_by_dft": {"cubic_cell_side_angstrom": 13.231, "positions_angstrom": {"As": [[7.545, 4.754, 11.403], [12.029, 8.966, 5.576], [1.988, 0.45, 0.953], [4.393, 11.995, 7.403], [11.252, 7.313, 3.887], [4.063, 12.299, 1.039], [8.85, 7.503, 4.483], [9.956, 2.252, 5.476], [11.682, 4.729, 10.14], [3.606, 6.654, 0.216], [3.343, 9.141, 0.61], [7.578, 3.201, 9.382], [12.224, 0.75, 12.938], [6.921, 1.016, 13.056], [2.341, 2.208, 9.371], [8.607, 2.384, 1.042], [0.948, 7.8, 5.835], [3.44, 6.549, 4.183], [10.176, 11.587, 0.907], [10.418, 6.645, 11.231], [7.559, 6.763, 8.84], [2.47, 8.808, 4.129], [1.061, 7.663, 11.508], [10.984, 8.846, 1.921], [2.192, 9.846, 11.723], [5.803, 0.506, 1.989], [6.434, 9.725, 1.509], [8.522, 8.282, 2.123], [1.256, 8.962, 1.978], [8.316, 6.001, 1.049], [1.241, 6.721, 0.92], [11.612, 3.785, 0.325], [3.638, 2.772, 7.273], [9.73, 2.978, 12.128], [5.705, 3.189, 12.385], [10.432, 0.794, 1.538], [10.729, 6.102, 0.382], [7.074, 11.724, 2.933], [4.968, 6.449, 2.267]], "Ga": [[2.842, 3.185, 2.249], [11.151, 12.181, 6.942], [13.158, 3.551, 7.139], [0.999, 11.251, 7.643], [7.944, 10.241, 7.925], [11.158, 9.328, 9.088], [5.528, 10.843, 11.11]], "Se": [[2.036, 1.162, 3.228], [10.318, 1.137, 7.549], [2.577, 2.553, 13.161], [13.22, 12.14, 5.678], [0.052, 1.897, 8.816], [9.299, 10.912, 6.098], [4.339, 12.754, 11.964], [5.564, 10.995, 4.483], [12.207, 11.464, 9.093], [9.027, 9.66, 9.984], [4.006, 9.133, 10.331], [12.501, 11.66, 0.176], [12.015, 8.511, 11.394], [0.251, 5.654, 8.624], [5.362, 2.475, 10.087], [5.998, 6.434, 10.685], [0.011, 4.247, 11.884], [7.097, 4.699, 7.606], [1.838, 3.214, 5.745], [2.628, 12.484, 8.934], [11.21, 4.258, 5.962], [11.084, 7.662, 7.383], [7.338, 10.127, 12.579], [10.637, 10.877, 3.131], [1.879, 8.994, 7.669], [4.55, 0.795, 6.153]], "Te": [[6.553, 12.232, 9.023], [2.516, 4.938, 9.592], [6.222, 8.358, 7.294], [11.657, 1.009, 3.819], [8.579, 5.052, 3.49], [5.308, 3.866, 2.622], [10.355, 0.609, 11.155], [1.355, 5.206, 3.268]]}}, "run_times": ["a learned potential's quench at 0.5 K/ps in LAMMPS, 4 melts to a run, 4 runs (400 atoms): 6,411 to 8,800 s each on 4 vCPUs (AMD EPYC).", "a learned potential's quench of 6 small cells in LAMMPS (79 atoms): 383 s on 4 vCPUs (AMD EPYC).", "r²SCAN-D3 relaxation, 6 runs (79 to 82 atoms): 148 to 350 s each on 16 vCPUs (AMD EPYC, Intel Xeon).", "r²SCAN-D3 single point, 6 runs (79 to 82 atoms): 12 to 20 s each on 16 vCPUs (AMD EPYC, Intel Xeon).", "HSE06 single point, 6 runs (79 to 82 atoms): 52 to 94 s each on 16 vCPUs (AMD EPYC, Intel Xeon)."]}